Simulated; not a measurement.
{"series": "On bare wurtzite ZnO(10-10), MCl₃ converts the oxide: one Zn atom leaves with Cl ligands, and the rest of the reagent stays", "what_changes": "the central atom M", "about": "These values are gathered from the members' own records, and the series may have further members that aren't given here. A pair of members is compared in the methods that have both. The methods disagree on it if two put it in opposite orders, each by more than any stated margin, and it's otherwise too close to tell if one is within that margin. Signs are counted likewise. A percentage is null where the mean size is within the margin. Agreement between methods doesn't show that they're right.", "quantities": [{"quantity": "the energy of the conversion, in eV", "methods_and_checks": ["A model of a step in thermal atomic layer etching. Materials and reagents are varied systematically, so this pair needn't be a known or workable etch. Each value is the energy of its equation's right side less the left, so a large positive one is a very unfavourable step. What isn't in square brackets is a gas. Each gas is the one written molecule, though some would condense or form dimers, as those of Al and Ga do strongly. A conversion counts from the free reagent and the bare surface, so it includes the binding of all that stays. The merely adsorbed reagent may lie far lower, so a negative value doesn't show that the oxide is etched. Plane-wave PAW DFT, with no zero-point terms. Learned potentials proposed the structures, r²SCAN+rVV10 converged them, and any other method is a single point on those. RPBE has no dispersion term, so can put a state that dispersion binds, as it does a large adsorbed molecule, far too high. This sort of step hasn't been checked against measurements on surfaces. With two or more ligands on the atom, one search alone can miss a far lower form. "], "members": [{"member": "Al", "note": "[surface] + AlCl₃ → [converted surface, 1 Cl] + ZnCl₂.", "r²SCAN+rVV10": -2.39, "HSE06-D3(BJ)": -2.59, "rev-vdW-DF2": -2.37, "RPBE": -2.25, "ωB97M-V": -2.6}, {"member": "B", "note": "[surface] + BCl₃ → [converted surface, 1 Cl] + ZnCl₂.", "r²SCAN+rVV10": -2.87, "HSE06-D3(BJ)": -3.02, "rev-vdW-DF2": -2.95, "RPBE": -3.17, "ωB97M-V": -3.24}, {"member": "Ga", "note": "[surface] + GaCl₃ → [converted surface, 1 Cl] + ZnCl₂.", "r²SCAN+rVV10": -1.34, "HSE06-D3(BJ)": -1.46, "rev-vdW-DF2": -1.27, "RPBE": -1.14, "ωB97M-V": -1.48}], "agreement": {"margin": 0.03, "all methods but RPBE": {"on_each_member's_sign": {"agree": 3, "disagree": 0}, "on_each_pair's_order": {"agree": 3, "disagree": 0}}, "all methods": {"on_each_member's_sign": {"agree": 3, "disagree": 0}, "on_each_pair's_order": {"agree": 3, "disagree": 0}}, "HSE06-D3(BJ) against r²SCAN+rVV10": {"on_each_member's_sign": {"agree": 3, "disagree": 0}, "on_each_pair's_order": {"agree": 3, "disagree": 0}, "mean_difference": -0.157, "mean_absolute_difference_as_percent_of_the_mean_size": 7.1, "mean_absolute_difference_in_changes_between_members_as_percent_of_their_mean_size": 5.2}, "rev-vdW-DF2 against r²SCAN+rVV10": {"on_each_member's_sign": {"agree": 3, "disagree": 0}, "on_each_pair's_order": {"agree": 3, "disagree": 0}, "mean_difference": 0.00333, "mean_absolute_difference_as_percent_of_the_mean_size": 2.6, "mean_absolute_difference_in_changes_between_members_as_percent_of_their_mean_size": 9.8}, "ωB97M-V against r²SCAN+rVV10": {"on_each_member's_sign": {"agree": 3, "disagree": 0}, "on_each_pair's_order": {"agree": 3, "disagree": 0}, "mean_difference": -0.24, "mean_absolute_difference_as_percent_of_the_mean_size": 10.9, "mean_absolute_difference_in_changes_between_members_as_percent_of_their_mean_size": 15.0}, "RPBE against r²SCAN+rVV10": {"on_each_member's_sign": {"agree": 3, "disagree": 0}, "on_each_pair's_order": {"agree": 3, "disagree": 0}, "mean_difference": 0.0133, "mean_absolute_difference_as_percent_of_the_mean_size": 9.7, "mean_absolute_difference_in_changes_between_members_as_percent_of_their_mean_size": 32.7}}}]}